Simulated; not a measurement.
{"material": "Fm-3m Li₂Se(110) on Ia-3 Gd₂O₃(110)", "family": "junctions of semiconductors and insulators", "design": {"substrate": "Gd2O3", "film": "Li2Se", "fit": 1}, "method": "One abrupt interface between two stoichiometric slabs in vacuum, at 0 K, with the film strained to the substrate. Indices are on the axes of each space group's standard setting. Each crystal was relaxed beforehand in r²SCAN+rVV10 in VASP. The learned potential PET-MAD ranked its faces and endings, and with D3 chose the arrangement, and but for magnetic metals and some other magnets set the film's thinning and inner displacements and each slab's far face, which DFT holds as they are. r²SCAN+rVV10 in our DFT code (PAW, 480 eV, dipole correction) relaxed up to 6 Å on each side of the interface, and the same atoms of each slab alone, for up to three pairs of endings. The values are those of the pair with the highest work of separation less the cost of its two cuts, which is the potential's less what the bare slabs gain in DFT. Band edges are those of the unstrained bulk crystals in HSE06, plus any spin–orbit shift from r²SCAN in VASP, lined up by the atoms' potentials in each slab's middle, and followed to the interface along any field there.", "check_against_measurements": {"summary": "The valence offsets were compared with published measurements on 103 pairs, whatever face was measured, and the conduction offsets on 40, many of them derived from measured gaps. They were 0.91 and 0.93 eV off (root mean square). Half of the valence offsets were within 0.38 eV, but 19 missed by over 1 eV, and the worst by 3.9 eV. Sorted afterwards, those with a face that is said to be made neutral by a partly filled plane, or with a warning of a field, did no better than predicting no change, and those with a gap of over 6 eV were about 1.2 eV off. The work and the dipole are unchecked. About a fifth of the library was added after this comparison: most of its magnets, ordered alloys and semimetals, every crystal of over 24 atoms, and those with Pr, Nd or a noble gas.", "properties": {"valence offset": {"bar": "missed, with a mean error in a change of 0.92 eV, against a bar of 0.35 and 1.76 for predicting no change", "least_change_taken_as_resolved": "0.95 eV"}, "conduction offset": {"bar": "missed, with a mean error in a change of 0.70 eV, against a bar of 0.35 and 1.42 for predicting no change", "least_change_taken_as_resolved": "0.95 eV"}}}, "known_limit": "Where our DFT code holds a lanthanide's 4f shell in the core, it uses pslibrary's PAW files with an added f projector. That projector was set by agreement with VASP, so a repeat in VASP isn't wholly independent. Our DFT code often warns that a k-mesh, which is shifted off Γ, lacks the crystal's symmetry. For 107 bulk crystals with that warning, the HSE06 gaps were within 0.1 eV of VASP's. Its effect on the slabs is untested.", "warnings": ["The 4f electrons of Gd are held in the core, as for a trivalent atom, by pslibrary's PAW files with an added f projector that was set by agreement with VASP.", "Only those faces of Gd₂O₃ that have small cells were tried, so it may have one of lower energy.", "Nothing tests how far the two crystals would react in time, or whether this interface could be grown. Other faces, endings or oxygen contents can give very different values."], "caution": "Some of these results are doubtful; see the notes after them.", "substrate": {"formula": "Gd2O3", "space_group": "Ia-3", "lattice_lengths_A": [10.717, 10.717, 10.717], "face": "(110)", "cells_in_the_ending": 1, "outer_planes_before_relaxing": "GdO₃, Gd₃O₂ at 0.4 Å, O at 0.6 Å, Gd₃O₃ at 2.1 Å", "on_the_relaxed_bare_face": "each element's outermost atom lies at a depth of 0.0 Å for O and 0.2 Å for Gd", "hse06_gap_eV": 5.39, "r2scan_rvv10_gap_without_spin_orbit_coupling_eV": 4.34, "spin_orbit_coupling_included": true, "bare_ionisation_energy_eV": 5.9, "bare_electron_affinity_eV": 0.5}, "film": {"formula": "Li2Se", "space_group": "Fm-3m", "lattice_lengths_A": [5.954, 5.954, 5.954], "face": "(110)", "cells_in_the_ending": 1, "outer_planes_before_relaxing": "Li₂Se, Li₂Se at 2.1 Å", "on_the_relaxed_bare_face": "each element's outermost atom lies at a depth of 0.0 Å for Se and 0.1 Å for Li", "note": "The lattice lengths are the unstrained crystal's, and the bare levels the strained film's.", "hse06_gap_eV": 3.68, "r2scan_rvv10_gap_without_spin_orbit_coupling_eV": 3.4, "spin_orbit_coupling_included": true, "bare_ionisation_energy_eV": 5.81, "bare_electron_affinity_eV": 2.13}, "fit": "6 cells of Li₂Se(110) on 2 of Gd₂O₃(110), with [1-1-1] along [001], in 162.4 Å² and 362 atoms; the film is strained by +3.9% and +3.9% in the plane and −1.5% along its normal", "values": {"valence_offset_eV": 1.21, "conduction_offset_eV": -0.51, "work_of_separation_J_per_m2": 1.01, "shortest_distance_across_A": 1.81, "interface_dipole_eV": 1.12, "alignment": "straddling (type I), with the lower conduction edge in Li₂Se and the higher valence edge in Li₂Se"}, "standard_errors": {"work_of_separation_J_per_m2": 0.01, "valence_offset_eV": 0.04, "conduction_offset_eV": 0.04, "interface_dipole_eV": 0.15, "shortest_distance_across_A": 0.01}, "definitions": {"valence_offset_eV": "The film's valence edge less the substrate's.", "conduction_offset_eV": "The film's conduction edge less the substrate's.", "work_of_separation_J_per_m2": "The energy to part the interface into two relaxed slabs, with the film still strained.", "shortest_distance_across_A": "The shortest distance between an atom of the substrate and one of the film.", "interface_dipole_eV": "How far joining raises the film's levels against the substrate's, from where a common vacuum level puts them.", "standard_errors": "Rough allowances for tied endings, a field in a slab, charge in r²SCAN's bands or a semimetal's gap on the k-mesh. They aren't statistical, and leave out the method's own error."}, "search": ["the learned potential PET-MAD, with D3's dispersion, relaxed 32 placings of 2 pairs of endings, and has a work of separation of 1.08 J/m² for this one", "Gd₂O₃ ends, before relaxing and in one cell of its face, in GdO₃, Gd₃O₂ at 0.4 Å, O at 0.6 Å, Gd₃O₃ at 2.1 Å", "Li₂Se ends, before relaxing and in one cell of its face, in Li₂Se, Li₂Se at 2.1 Å", "the potential has no spin, and was given Y in place of Gd"], "other_endings": ["in the same DFT with Gd₂O₃ ending in Gd₃O₃, GdO₃ at 0.4 Å, GdO₃ at 1.9 Å, Gd₃O₂ at 2.2 Å, which ranks 0.03 J/m² behind: valence offset +1.29 eV, conduction offset −0.43 eV, dipole +1.41 eV and work of separation 0.98 J/m², with a bare ionisation energy of 5.69 eV for Gd₂O₃ and Li–O nearest across (its joined cell's furthest atom, of Li, moved 2.28 Å; less sure, for a rearranged joined cell and the start of a reaction or of mixing)", "another pair of endings ties with the first, in this ranking or in the potential's alone, so its values could have come first"], "bonding": "shortest distance across 1.81 Å (Li–O, the film's atom first); contacts within 1.17 times their covalent radii and 0.7 Å of both atoms' shortest: Li–O 6.8 per nm² at 1.81–2.02 Å, Se–Gd 4.9 per nm² at 2.89–3.46 Å, Li–Gd 1.8 per nm² at 3.46–3.70 Å", "structure": {"cell_A": [[6.187, 8.75, 0.0], [-12.375, 8.75, 0.0], [0.0, 0.0, 50.4]], "symbols": "Gd O O O Gd Gd O O O Gd O Gd O O Gd Gd O O Gd O Gd O O O Gd Gd O O O Gd O Gd O O Gd Gd O O Gd O Gd O O O Gd Gd O O O Gd O Gd O O Gd Gd O O Gd O Gd O O O Gd Gd O O O Gd O Gd O O Gd Gd O O Gd O Gd O O O Gd Gd O O O Gd O Gd O O Gd Gd O O Gd O Gd O O O Gd Gd O O O Gd O Gd O O Gd Gd O O Gd O Gd O O O Gd Gd O O O Gd O Gd O O Gd Gd O O Gd O Gd O O O Gd Gd O O O Gd O Gd O O Gd Gd O O Gd O Gd O O O Gd Gd O O O Gd O Gd O O Gd Gd O O Gd O Gd O O O Gd Gd O O O Gd O Gd O O Gd Gd O O Gd O Li Li Se Li Li Se Li Li Se Li Li Se Li Li Se Li Li Se Li Li Se Li Li Se Li Li Se Li Li Se Li Li Se Li Li Se Li Li Se Li Li Se Li Li Se Li Li Se Li Li Se Li Li Se Li Li Se Li Li Se Li Li Se Li Li Se Li Li Se Li Li Se Li Li Se Li Li Se Li Li Se Li Li Se Li Li Se Li Li Se Li Li Se Li Li Se Li Li Se Li Li Se Li Li Se Li Li Se Li Li Se Li Li Se Li Li Se Li Li Se Li Li Se Li Li Se Li Li Se Li Li Se Li Li Se Li Li Se Li Li Se Li Li Se Li Li Se Li Li Se Li Li Se Li Li Se Li Li Se Li Li Se", "substrate_atoms": 200, "positions_from_the_learned_potential_A": [[1.77, 5.19, 7.49], [5.5, 8.12, 7.45], [-7.15, 9.62, 7.42], [-8.4, 13.95, 7.53], [-7.93, 11.72, 7.68], [-1.78, 7.34, 7.69], [-5.81, 12.05, 7.82], [2.1, 3.13, 7.76], [-0.42, 5.6, 7.65], [-4.99, 9.95, 7.84], [-0.76, 8.65, 9.01], [4.45, 6.7, 9.03], [2.08, 6.52, 9.16], [-0.49, 2.3, 9.31], [-1.51, 4.33, 9.27], [-7.76, 8.74, 9.34], [-5.69, 15.15, 9.44], [-8.32, 10.93, 9.68], [-10.67, 10.77, 9.62], [-5.51, 8.86, 9.68], [-1.33, 7.49, 11.04], [-5.69, 12.04, 11.08], [-8.27, 14.42, 11.06], [-0.48, 5.33, 11.17], [1.74, 5.74, 11.25], [-4.46, 10.14, 11.24], [2.07, 3.52, 11.31], [0.83, 7.92, 11.4], [-11.51, 9.54, 11.42], [-7.92, 12.19, 11.47], [3.95, 8.74, 12.76], [-4.83, 13.26, 12.85], [-2.35, 6.8, 12.86], [-8.54, 10.62, 12.99], [-7.73, 15.31, 13.08], [1.55, 2.19, 13.08], [-0.74, 2.5, 13.18], [2.35, 6.32, 13.31], [1.74, 8.61, 13.32], [-7.04, 13.13, 13.4], [-4.45, 9.71, 14.74], [2.24, 3.55, 14.81], [-0.86, 5.19, 14.82], [-11.36, 9.63, 14.91], [-1.74, 7.38, 14.98], [-7.93, 11.76, 14.98], [0.49, 7.81, 15.05], [5.18, 7.49, 15.13], [-6.68, 9.86, 15.14], [1.35, 5.61, 15.22], [-6.93, 13.05, 16.55], [1.35, 2.32, 16.63], [-4.1, 10.89, 16.65], [2.6, 6.7, 16.78], [-7.73, 8.75, 16.87], [-1.55, 4.38, 16.87], [-8.79, 10.8, 16.97], [-2.08, 6.61, 17.1], [-7.54, 15.18, 17.11], [0.74, 4.45, 17.19], [-7.54, 11.89, 18.53], [0.49, 7.64, 18.6], [-11.36, 10.02, 18.61], [-6.68, 9.69, 18.7], [-4.45, 10.12, 18.77], [1.74, 5.74, 18.77], [5.18, 7.87, 18.84], [-5.33, 12.31, 18.92], [-8.43, 13.95, 18.93], [-1.74, 7.79, 19.0], [0.9, 4.38, 20.34], [-7.93, 8.9, 20.39], [-8.55, 11.2, 20.42], [-5.44, 14.98, 20.54], [-10.81, 10.95, 20.62], [-7.74, 15.29, 20.62], [2.36, 6.88, 20.75], [-3.8, 10.73, 20.84], [-1.31, 4.25, 20.8], [-10.14, 8.77, 20.94], [1.79, 5.34, 22.35], [5.31, 7.91, 22.32], [-7.03, 9.66, 22.32], [-8.28, 14.01, 22.47], [-7.97, 11.77, 22.59], [-1.76, 7.39, 22.51], [-5.69, 12.17, 22.59], [2.06, 3.08, 22.71], [-0.46, 5.48, 22.67], [-4.77, 10.0, 22.72], [-0.76, 8.91, 23.67], [4.5, 6.83, 24.12], [2.15, 6.56, 24.21], [-0.54, 2.26, 24.12], [-4.73, 13.11, 24.25], [-7.66, 8.8, 24.26], [-5.69, 15.12, 24.27], [-8.46, 10.89, 24.62], [-10.7, 10.67, 24.54], [-5.36, 8.83, 24.43], [-1.32, 13.94, 7.49], [-3.78, 8.12, 7.45], [2.13, 9.62, 7.42], [-5.31, 5.2, 7.53], [1.35, 11.72, 7.68], [-4.88, 16.09, 7.69], [-2.71, 3.3, 7.82], [-1.0, 11.88, 7.76], [-3.51, 14.35, 7.65], [4.29, 9.95, 7.84], [-10.04, 8.65, 9.01], [-4.83, 6.7, 9.03], [-7.2, 6.52, 9.16], [-3.58, 11.05, 9.31], [-4.6, 13.08, 9.27], [1.52, 8.74, 9.34], [-2.59, 6.4, 9.44], [0.96, 10.93, 9.68], [-1.39, 10.77, 9.62], [3.77, 8.86, 9.68], [-4.43, 16.24, 11.04], [-2.6, 3.29, 11.08], [-5.17, 5.67, 11.06], [-3.57, 14.08, 11.17], [-7.54, 5.74, 11.25], [-1.36, 1.39, 11.24], [-1.02, 12.27, 11.31], [-8.45, 7.92, 11.4], [-2.23, 9.54, 11.42], [-4.82, 3.44, 11.47], [-5.33, 8.74, 12.76], [-1.74, 4.51, 12.85], [-5.45, 15.55, 12.86], [0.74, 10.62, 12.99], [-4.64, 6.56, 13.08], [-1.55, 10.94, 13.08], [-3.83, 11.25, 13.18], [-6.93, 6.32, 13.31], [-7.54, 8.61, 13.32], [-3.95, 4.38, 13.4], [-1.35, 0.96, 14.74], [-0.86, 12.3, 14.81], [-3.95, 13.94, 14.82], [-2.08, 9.63, 14.91], [-4.83, 16.13, 14.98], [1.35, 11.76, 14.98], [-8.79, 7.81, 15.05], [-4.1, 7.49, 15.13], [2.6, 9.86, 15.14], [-7.93, 5.61, 15.22], [-3.83, 4.3, 16.55], [-1.74, 11.07, 16.63], [-1.01, 2.14, 16.65], [-6.68, 6.7, 16.78], [1.55, 8.75, 16.87], [-4.64, 13.13, 16.87], [0.49, 10.8, 16.97], [-5.18, 15.36, 17.1], [-4.45, 6.43, 17.11], [-2.35, 13.2, 17.19], [-4.45, 3.14, 18.53], [-8.79, 7.64, 18.6], [-2.08, 10.02, 18.61], [2.6, 9.69, 18.7], [-1.35, 1.37, 18.77], [-7.54, 5.74, 18.77], [-4.1, 7.87, 18.84], [-2.24, 3.56, 18.92], [-5.33, 5.2, 18.93], [-11.02, 7.79, 19.0], [-2.22, 13.12, 20.31], [1.31, 8.88, 20.35], [0.7, 11.17, 20.36], [-2.35, 6.23, 20.53], [-1.53, 10.92, 20.62], [-4.64, 6.55, 20.61], [-6.92, 6.9, 20.72], [-0.71, 1.98, 20.81], [-4.41, 12.99, 20.83], [-0.9, 8.73, 20.87], [-7.53, 5.35, 22.29], [-3.94, 7.89, 22.31], [2.2, 9.6, 22.24], [-5.2, 5.27, 22.41], [1.36, 11.79, 22.46], [-4.82, 16.1, 22.48], [-2.6, 3.45, 22.5], [-0.99, 11.89, 22.66], [-3.57, 14.18, 22.68], [4.4, 9.96, 22.63], [-10.02, 8.64, 24.07], [-4.84, 6.75, 24.07], [-7.21, 6.63, 24.09], [-3.55, 11.13, 24.39], [-1.47, 4.35, 24.16], [1.5, 8.77, 24.18], [-2.68, 6.21, 24.49], [1.1, 10.96, 24.47], [-1.25, 10.8, 24.52], [3.7, 8.86, 24.5], [1.16, 10.91, 42.88], [-1.49, 2.17, 42.88], [-0.16, 8.73, 42.98], [4.48, 8.72, 40.97], [1.39, 8.73, 40.98], [2.94, 10.91, 41.03], [1.37, 10.91, 38.92], [-1.68, 2.16, 38.92], [-0.15, 8.73, 38.9], [4.47, 8.72, 36.86], [1.41, 8.73, 36.86], [2.94, 10.91, 36.86], [1.38, 10.91, 34.79], [-1.69, 2.16, 34.79], [-0.15, 8.73, 34.79], [4.47, 8.72, 32.71], [1.41, 8.73, 32.71], [2.94, 10.91, 32.71], [1.42, 10.88, 30.62], [-1.71, 2.2, 30.62], [-0.14, 8.72, 30.64], [4.44, 8.83, 28.54], [1.52, 8.69, 28.53], [2.98, 10.94, 28.48], [1.44, 11.17, 26.25], [-1.48, 1.26, 25.49], [-0.16, 8.81, 26.73], [-5.02, 15.29, 42.88], [-7.67, 6.54, 42.88], [-6.35, 13.1, 42.98], [-1.71, 13.1, 40.97], [-4.8, 13.1, 40.98], [-3.25, 15.29, 41.03], [-4.81, 15.29, 38.92], [-7.87, 6.54, 38.92], [-6.34, 13.1, 38.9], [-1.71, 13.1, 36.86], [-4.78, 13.1, 36.86], [-3.25, 15.29, 36.86], [-4.81, 15.29, 34.79], [-7.87, 6.54, 34.79], [-6.34, 13.1, 34.79], [-1.71, 13.1, 32.71], [-4.78, 13.1, 32.71], [-3.25, 15.29, 32.71], [-4.82, 15.22, 30.65], [-7.92, 6.5, 30.64], [-6.35, 13.09, 30.65], [-1.92, 13.2, 28.58], [-4.78, 12.98, 28.46], [-3.36, 15.22, 28.59], [-4.7, 16.28, 25.36], [-7.6, 6.29, 25.89], [-6.43, 13.0, 26.56], [-5.02, 6.54, 42.88], [-1.49, 6.54, 42.88], [-0.16, 13.1, 42.98], [-1.71, 4.35, 40.97], [-4.8, 4.35, 40.98], [-3.25, 6.54, 41.03], [-4.81, 6.54, 38.92], [-1.68, 6.54, 38.92], [-0.15, 13.1, 38.9], [-1.71, 4.35, 36.86], [-4.78, 4.35, 36.86], [-3.25, 6.54, 36.86], [-4.81, 6.54, 34.79], [-1.69, 6.54, 34.79], [-0.15, 13.1, 34.79], [-1.71, 4.35, 32.71], [-4.78, 4.35, 32.71], [-3.25, 6.54, 32.71], [-4.8, 6.56, 30.68], [-1.7, 6.51, 30.62], [-0.15, 13.08, 30.6], [-1.71, 4.42, 28.43], [-4.65, 4.25, 28.61], [-3.33, 6.52, 28.52], [-5.76, 6.48, 27.8], [-1.91, 6.85, 26.12], [-0.22, 13.03, 26.64], [1.16, 2.16, 42.88], [-7.67, 10.92, 42.88], [6.03, 8.73, 42.98], [-7.9, 8.72, 40.97], [-10.99, 8.73, 40.98], [-9.44, 10.91, 41.03], [1.37, 2.16, 38.92], [-7.87, 10.91, 38.92], [6.03, 8.73, 38.9], [-7.9, 8.72, 36.86], [-10.97, 8.73, 36.86], [-9.43, 10.91, 36.86], [1.38, 2.16, 34.79], [-7.87, 10.91, 34.79], [6.04, 8.73, 34.79], [-7.9, 8.72, 32.71], [-10.97, 8.73, 32.71], [-9.43, 10.91, 32.71], [1.38, 2.19, 30.71], [-7.87, 10.94, 30.66], [6.02, 8.75, 30.67], [-8.17, 8.69, 28.85], [-10.84, 8.64, 28.73], [-9.52, 10.96, 28.63], [0.41, 2.27, 27.84], [-7.89, 11.0, 26.43], [-12.28, 8.84, 26.79], [-5.02, 10.91, 42.88], [-1.49, 10.92, 42.88], [-6.35, 8.73, 42.98], [-1.71, 8.72, 40.97], [-4.8, 8.73, 40.98], [-3.25, 10.91, 41.03], [-4.81, 10.91, 38.92], [-1.68, 10.91, 38.92], [-6.34, 8.73, 38.9], [-1.71, 8.72, 36.86], [-4.78, 8.73, 36.86], [-3.25, 10.91, 36.86], [-4.81, 10.91, 34.79], [-1.69, 10.91, 34.79], [-6.34, 8.73, 34.79], [-1.71, 8.72, 32.71], [-4.78, 8.73, 32.71], [-3.25, 10.91, 32.71], [-4.8, 10.93, 30.65], [-1.72, 10.89, 30.69], [-6.35, 8.71, 30.72], [-1.83, 8.59, 28.63], [-4.87, 8.93, 28.62], [-3.2, 10.86, 28.58], [-4.61, 10.02, 25.7], [-0.76, 10.91, 27.93], [-6.74, 8.59, 26.98], [1.16, 6.54, 42.88], [-7.67, 15.29, 42.88], [-0.16, 4.35, 42.98], [-7.9, 13.1, 40.97], [1.39, 4.35, 40.98], [2.94, 6.54, 41.03], [1.37, 6.54, 38.92], [4.51, 6.54, 38.92], [-0.15, 4.35, 38.9], [-7.9, 13.1, 36.86], [1.41, 4.35, 36.86], [2.94, 6.54, 36.86], [1.38, 6.54, 34.79], [4.5, 6.54, 34.79], [-0.15, 4.35, 34.79], [-7.9, 13.1, 32.71], [1.41, 4.35, 32.71], [2.94, 6.54, 32.71], [1.43, 6.59, 30.61], [4.51, 6.54, 30.65], [-0.15, 4.37, 30.6], [-7.93, 12.98, 28.58], [1.57, 4.56, 28.6], [3.12, 6.58, 28.47], [1.71, 6.19, 26.01], [-6.66, 15.26, 27.57], [0.08, 4.39, 26.56]], "relaxed_positions_A": [[1.77, 5.19, 7.49], [5.5, 8.12, 7.45], [-7.15, 9.62, 7.42], [-8.4, 13.95, 7.53], [-7.93, 11.72, 7.68], [-1.78, 7.34, 7.69], [-5.81, 12.05, 7.82], [2.1, 3.13, 7.76], [-0.42, 5.6, 7.65], [-4.99, 9.95, 7.84], [-0.76, 8.65, 9.01], [4.45, 6.7, 9.03], [2.08, 6.52, 9.16], [-0.49, 2.3, 9.31], [-1.51, 4.33, 9.27], [-7.76, 8.74, 9.34], [-5.69, 15.15, 9.44], [-8.32, 10.93, 9.68], [-10.67, 10.77, 9.62], [-5.51, 8.86, 9.68], [-1.33, 7.49, 11.04], [-5.69, 12.04, 11.08], [-8.27, 14.42, 11.06], [-0.48, 5.33, 11.17], [1.74, 5.74, 11.25], [-4.46, 10.14, 11.24], [2.07, 3.52, 11.31], [0.83, 7.92, 11.4], [-11.51, 9.54, 11.42], [-7.92, 12.19, 11.47], [3.95, 8.74, 12.76], [-4.83, 13.26, 12.85], [-2.35, 6.8, 12.86], [-8.54, 10.62, 12.99], [-7.73, 15.31, 13.08], [1.55, 2.19, 13.08], [-0.74, 2.5, 13.18], [2.35, 6.32, 13.31], [1.74, 8.61, 13.32], [-7.04, 13.13, 13.4], [-4.45, 9.71, 14.74], [2.24, 3.55, 14.81], [-0.86, 5.19, 14.82], [-11.36, 9.63, 14.91], [-1.74, 7.38, 14.98], [-7.93, 11.76, 14.98], [0.49, 7.81, 15.05], [5.18, 7.49, 15.13], [-6.68, 9.86, 15.14], [1.35, 5.61, 15.22], [-6.93, 13.05, 16.55], [1.35, 2.32, 16.63], [-4.1, 10.89, 16.65], [2.6, 6.7, 16.78], [-7.73, 8.75, 16.87], [-1.55, 4.38, 16.87], [-8.79, 10.8, 16.97], [-2.08, 6.61, 17.1], [-7.54, 15.18, 17.11], [0.74, 4.45, 17.19], [-7.54, 11.89, 18.53], [0.49, 7.64, 18.6], [-11.36, 10.02, 18.61], [-6.68, 9.69, 18.7], [-4.45, 10.12, 18.77], [1.74, 5.74, 18.77], [5.18, 7.87, 18.84], [-5.33, 12.31, 18.92], [-8.43, 13.95, 18.93], [-1.74, 7.79, 19.0], [0.89, 4.38, 20.38], [-7.92, 8.91, 20.43], [-8.52, 11.22, 20.49], [-5.44, 14.99, 20.57], [-10.81, 10.95, 20.67], [-7.74, 15.29, 20.67], [2.35, 6.87, 20.79], [-3.82, 10.71, 20.87], [-1.32, 4.25, 20.85], [-10.12, 8.78, 20.97], [1.79, 5.35, 22.42], [5.32, 7.89, 22.41], [-7.02, 9.64, 22.4], [-8.26, 14.02, 22.54], [-7.96, 11.78, 22.68], [-1.76, 7.39, 22.59], [-5.68, 12.19, 22.7], [2.05, 3.08, 22.79], [-0.47, 5.48, 22.75], [-4.76, 10.0, 22.82], [-0.76, 8.95, 23.73], [4.51, 6.8, 24.26], [2.15, 6.52, 24.34], [-0.56, 2.25, 24.23], [-4.68, 13.13, 24.38], [-7.67, 8.8, 24.37], [-5.65, 15.14, 24.39], [-8.44, 10.93, 24.74], [-10.71, 10.72, 24.7], [-5.36, 8.83, 24.54], [-1.32, 13.94, 7.49], [-3.78, 8.12, 7.45], [2.13, 9.62, 7.42], [-5.31, 5.2, 7.53], [1.35, 11.72, 7.68], [-4.88, 16.09, 7.69], [-2.71, 3.3, 7.82], [-1.0, 11.88, 7.76], [-3.51, 14.35, 7.65], [4.29, 9.95, 7.84], [-10.04, 8.65, 9.01], [-4.83, 6.7, 9.03], [-7.2, 6.52, 9.16], [-3.58, 11.05, 9.31], [-4.6, 13.08, 9.27], [1.52, 8.74, 9.34], [-2.59, 6.4, 9.44], [0.96, 10.93, 9.68], [-1.39, 10.77, 9.62], [3.77, 8.86, 9.68], [-4.43, 16.24, 11.04], [-2.6, 3.29, 11.08], [-5.17, 5.67, 11.06], [-3.57, 14.08, 11.17], [-7.54, 5.74, 11.25], [-1.36, 1.39, 11.24], [-1.02, 12.27, 11.31], [-8.45, 7.92, 11.4], [-2.23, 9.54, 11.42], [-4.82, 3.44, 11.47], [-5.33, 8.74, 12.76], [-1.74, 4.51, 12.85], [-5.45, 15.55, 12.86], [0.74, 10.62, 12.99], [-4.64, 6.56, 13.08], [-1.55, 10.94, 13.08], [-3.83, 11.25, 13.18], [-6.93, 6.32, 13.31], [-7.54, 8.61, 13.32], [-3.95, 4.38, 13.4], [-1.35, 0.96, 14.74], [-0.86, 12.3, 14.81], [-3.95, 13.94, 14.82], [-2.08, 9.63, 14.91], [-4.83, 16.13, 14.98], [1.35, 11.76, 14.98], [-8.79, 7.81, 15.05], [-4.1, 7.49, 15.13], [2.6, 9.86, 15.14], [-7.93, 5.61, 15.22], [-3.83, 4.3, 16.55], [-1.74, 11.07, 16.63], [-1.01, 2.14, 16.65], [-6.68, 6.7, 16.78], [1.55, 8.75, 16.87], [-4.64, 13.13, 16.87], [0.49, 10.8, 16.97], [-5.18, 15.36, 17.1], [-4.45, 6.43, 17.11], [-2.35, 13.2, 17.19], [-4.45, 3.14, 18.53], [-8.79, 7.64, 18.6], [-2.08, 10.02, 18.61], [2.6, 9.69, 18.7], [-1.35, 1.37, 18.77], [-7.54, 5.74, 18.77], [-4.1, 7.87, 18.84], [-2.24, 3.56, 18.92], [-5.33, 5.2, 18.93], [-11.02, 7.79, 19.0], [-2.23, 13.12, 20.35], [1.32, 8.88, 20.4], [0.71, 11.17, 20.41], [-2.35, 6.24, 20.57], [-1.54, 10.92, 20.68], [-4.64, 6.55, 20.65], [-6.93, 6.9, 20.76], [-0.72, 1.96, 20.85], [-4.43, 12.98, 20.89], [-0.89, 8.72, 20.92], [-7.53, 5.36, 22.35], [-3.95, 7.88, 22.4], [2.19, 9.58, 22.33], [-5.19, 5.28, 22.48], [1.36, 11.78, 22.54], [-4.81, 16.12, 22.55], [-2.59, 3.45, 22.57], [-1.0, 11.89, 22.74], [-3.58, 14.19, 22.73], [4.4, 9.95, 22.71], [-10.04, 8.68, 24.17], [-4.85, 6.74, 24.19], [-7.24, 6.59, 24.21], [-3.55, 11.11, 24.51], [-1.49, 4.36, 24.28], [1.49, 8.75, 24.3], [-2.67, 6.25, 24.61], [1.13, 10.98, 24.59], [-1.25, 10.82, 24.66], [3.71, 8.85, 24.61], [1.15, 10.91, 43.03], [-1.5, 2.16, 43.04], [-0.17, 8.72, 43.14], [4.46, 8.72, 41.13], [1.37, 8.72, 41.13], [2.92, 10.91, 41.18], [1.36, 10.91, 39.07], [-1.69, 2.16, 39.07], [-0.17, 8.72, 39.05], [4.46, 8.72, 37.01], [1.39, 8.72, 37.01], [2.93, 10.91, 37.01], [1.37, 10.91, 34.94], [-1.7, 2.16, 34.94], [-0.16, 8.72, 34.94], [4.46, 8.72, 32.87], [1.39, 8.72, 32.87], [2.93, 10.91, 32.87], [1.41, 10.88, 30.76], [-1.72, 2.2, 30.75], [-0.15, 8.73, 30.77], [4.43, 8.81, 28.66], [1.49, 8.67, 28.64], [2.97, 10.94, 28.57], [1.48, 11.22, 26.36], [-1.48, 1.26, 25.59], [-0.19, 8.8, 26.84], [-5.04, 15.28, 43.03], [-7.69, 6.53, 43.04], [-6.36, 13.09, 43.14], [-1.72, 13.09, 41.13], [-4.81, 13.1, 41.13], [-3.26, 15.28, 41.18], [-4.83, 15.28, 39.07], [-7.88, 6.53, 39.07], [-6.35, 13.09, 39.05], [-1.73, 13.09, 37.01], [-4.79, 13.1, 37.01], [-3.26, 15.28, 37.01], [-4.82, 15.28, 34.94], [-7.89, 6.53, 34.94], [-6.35, 13.09, 34.94], [-1.73, 13.09, 32.87], [-4.79, 13.1, 32.87], [-3.26, 15.28, 32.87], [-4.83, 15.2, 30.78], [-7.94, 6.49, 30.78], [-6.36, 13.08, 30.78], [-1.93, 13.18, 28.71], [-4.81, 12.95, 28.56], [-3.38, 15.2, 28.68], [-4.7, 16.33, 25.45], [-7.63, 6.28, 26.01], [-6.48, 13.03, 26.66], [-5.04, 6.53, 43.03], [-1.5, 6.53, 43.04], [-0.17, 13.09, 43.14], [-1.72, 4.34, 41.13], [-4.81, 4.35, 41.13], [-3.26, 6.53, 41.18], [-4.83, 6.53, 39.07], [-1.69, 6.53, 39.07], [-0.17, 13.09, 39.05], [-1.73, 4.34, 37.01], [-4.79, 4.34, 37.01], [-3.26, 6.53, 37.01], [-4.82, 6.53, 34.94], [-1.7, 6.53, 34.94], [-0.16, 13.09, 34.94], [-1.73, 4.34, 32.87], [-4.79, 4.34, 32.87], [-3.26, 6.53, 32.87], [-4.81, 6.55, 30.82], [-1.71, 6.5, 30.76], [-0.16, 13.08, 30.73], [-1.69, 4.43, 28.53], [-4.65, 4.24, 28.74], [-3.34, 6.52, 28.64], [-5.78, 6.47, 27.93], [-1.94, 6.9, 26.24], [-0.23, 13.03, 26.78], [1.15, 2.16, 43.03], [-7.69, 10.91, 43.04], [6.01, 8.72, 43.14], [-7.91, 8.72, 41.13], [-11.0, 8.72, 41.13], [-9.45, 10.91, 41.18], [1.36, 2.16, 39.07], [-7.88, 10.91, 39.07], [6.02, 8.72, 39.05], [-7.91, 8.72, 37.01], [-10.98, 8.72, 37.01], [-9.45, 10.91, 37.01], [1.37, 2.16, 34.94], [-7.89, 10.91, 34.94], [6.02, 8.72, 34.94], [-7.91, 8.72, 32.87], [-10.98, 8.72, 32.87], [-9.45, 10.91, 32.87], [1.38, 2.18, 30.85], [-7.89, 10.93, 30.79], [6.01, 8.75, 30.8], [-8.15, 8.69, 28.96], [-10.84, 8.63, 28.84], [-9.52, 10.94, 28.75], [0.37, 2.24, 28.0], [-7.87, 11.01, 26.55], [-12.3, 8.82, 26.91], [-5.04, 10.91, 43.03], [-1.5, 10.91, 43.04], [-6.36, 8.72, 43.14], [-1.72, 8.72, 41.13], [-4.81, 8.72, 41.13], [-3.26, 10.91, 41.18], [-4.83, 10.91, 39.07], [-1.69, 10.91, 39.07], [-6.35, 8.72, 39.05], [-1.73, 8.72, 37.01], [-4.79, 8.72, 37.01], [-3.26, 10.91, 37.01], [-4.82, 10.91, 34.94], [-1.7, 10.91, 34.94], [-6.35, 8.72, 34.94], [-1.73, 8.72, 32.87], [-4.79, 8.72, 32.87], [-3.26, 10.91, 32.87], [-4.8, 10.93, 30.79], [-1.74, 10.89, 30.83], [-6.36, 8.7, 30.86], [-1.84, 8.58, 28.76], [-4.87, 8.92, 28.75], [-3.2, 10.86, 28.7], [-4.62, 10.0, 25.82], [-0.73, 10.9, 28.08], [-6.72, 8.56, 27.1], [1.15, 6.53, 43.03], [-7.69, 15.28, 43.04], [-0.17, 4.34, 43.14], [-7.91, 13.09, 41.13], [1.37, 4.35, 41.13], [2.92, 6.53, 41.18], [1.36, 6.53, 39.07], [4.49, 6.53, 39.07], [-0.17, 4.34, 39.05], [-7.91, 13.09, 37.01], [1.39, 4.34, 37.01], [2.93, 6.53, 37.01], [1.37, 6.53, 34.94], [4.49, 6.53, 34.94], [-0.16, 4.34, 34.94], [-7.91, 13.09, 32.87], [1.39, 4.34, 32.87], [2.93, 6.53, 32.87], [1.42, 6.58, 30.74], [4.49, 6.54, 30.78], [-0.16, 4.36, 30.73], [-7.95, 13.0, 28.7], [1.57, 4.54, 28.74], [3.1, 6.58, 28.6], [1.71, 6.15, 26.14], [-6.57, 15.25, 27.71], [0.11, 4.34, 26.69]], "largest_force_eV_per_A": 0.042}, "notes_on_the_results": {"warnings": ["The joined cell has rearranged, moving an atom of Li in Li₂Se by 1.7 Å, and another search could end elsewhere.", "The crystals have begun to react or mix, and the values include that. These atoms have lost at least half of their shortest bonds to their own crystal, and are bonded to the other: 2 Li of Li₂Se (from Se to O)."]}, "run_times": ["structure search with the learned potential PET-MAD and D3 (362 atoms): 944 s on 16 vCPUs (AMD EPYC).", "r²SCAN+rVV10 potentials and edges of a bulk crystal in our DFT code (40 atoms): 15 s on 16 vCPUs (AMD EPYC).", "HSE06 band edges of a bulk crystal in our DFT code (40 atoms): 206 s on 60 vCPUs (AMD EPYC).", "r²SCAN+rVV10 potentials and edges of a bulk crystal in our DFT code (3 atoms): 9 s on 16 vCPUs (AMD EPYC).", "HSE06 band edges of a bulk crystal in our DFT code (3 atoms): 5 s on 16 vCPUs (AMD EPYC).", "r²SCAN+rVV10 relaxation of a slab in our DFT code, 4 runs (362 atoms): 1,438 to 4,600 s each on 60 vCPUs (AMD EPYC, Intel Xeon).", "r²SCAN+rVV10 single point of a slab in our DFT code, 2 runs (362 atoms): 1,047 to 1,284 s each on 60 vCPUs (Intel Xeon).", "r²SCAN+rVV10 relaxation of a slab in our DFT code, 2 runs (200 atoms): 1,506 to 2,618 s each on 16 vCPUs (AMD EPYC, Intel Xeon).", "r²SCAN+rVV10 single point of a slab in our DFT code, 2 runs (200 atoms): 349 to 579 s each on 16 vCPUs (AMD EPYC).", "r²SCAN+rVV10 relaxation of a slab in our DFT code (162 atoms): 132 s on 16 vCPUs (AMD EPYC).", "r²SCAN+rVV10 single point of a slab in our DFT code (162 atoms): 61 s on 16 vCPUs (AMD EPYC)."]}